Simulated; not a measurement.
{"property": "local vibrational modes of a defect", "host": "zinc-blende ZnS", "formula": "ZnS", "defect": "S on a site of Zn", "symbol": "S_Zn", "charge": "-1", "space_group_of_the_host": "F-43m", "series": ["Local modes of an atom on a site of Zn in zinc-blende ZnS", "Local modes of S_Zn in zinc-blende ZnS, by charge", "Local modes of S_Zn(-1) across hosts"], "method": "Every value is calculated by DFT, and not measured, in the plane-wave PAW program VASP 6.6.1, and is in the meta-GGA r²SCAN unless it's under another method's name. The cell has 64 sites, on the lattice of r²SCAN in our DFT code, with a shifted 2×2×2 k-mesh, a cutoff of 500 eV and the PAW files S_GW and Zn_GW. Its charge has a uniform background, and its forces no correction for that. Each run began with a rough one in PBEsol, from neutral atoms, whose mismatch in charge can set off a BRMIX warning there. The form and spin that it starts from were the lowest at this charge in HSE06, in a search of many sites, shapes and spins in our DFT code, in which this charge is stable for some Fermi levels. That leaves out states whose carrier spreads into the host's bands. Such a search misses a lower form in about 4% of cases. r²SCAN relaxed that start, and moved the light atom (S#1) by ±0.02 Å along three axes. The other force constants began as the perfect supercell's in r²SCAN, with guessed springs for new bonds. Those that a local mode needs were then calculated, by further moves along it, until at least 95% of it lay along calculated moves. That analysis is by our own code. To compare methods, the GGAs PBEsol and RPBE were each set to relax the defect in that cell, and to move it there along the highest of those modes, up to three (only the highest of a degenerate set), allowing for a small change in their shape. All keep that one lattice. Each method's own would change its values. There is no dispersion term, spin–orbit coupling, temperature or zero-point expansion of the lattice.", "lab_check": "For modes of heavier atoms, r²SCAN passed a check against 45 measured lines in semiconductors, with none in an oxide. It found no mode for one. Its harmonic values of the rest were 2.0% off on average and 9% at worst, and its changes between defects in one host were 8% off, with the right sign in 269 of the 270 that were over 3%. HSE06 was about 2% off, and PBEsol and RPBE 3 to 4% too low. Over both H and heavier atoms, 45 isotope shifts were 4.6% off. Most of the measured lines were read in abstracts, reviews and tables, and no mode in a gap of the host's bands was among them.", "known_error": "No larger cell was tried in this host. In silicon, a cell of this size with this k-mesh mostly gave wavenumbers up to 3% lower than one of 216 sites, and another structure for H beside Pt or Ag. Harder PAW files at 950 eV changed 115 defects' modes by 0.5% on average and 7% at most. Moving every atom changed three defects' by at most 0.2%. A mode near a band's edge can count as local in one cell and not in another, and one can be missed if it's weakly localised, above all in a gap, or if it lies mostly on a displaced neighbour. Under 1,000 cm⁻¹ HSE06's values, which come from its forces, are now and then rough. ", "definitions": "A local mode here lies outside the perfect crystal's phonon bands (over 1% above their top, or in a gap and 2.5% clear of them), and has at least 30% of its kinetic energy on the light atoms and their neighbours. The defect's other atoms may have modes of their own, which are given apart, and only where they were calculated and lie over 2% above the bands. The point group is that of the atoms within about 3 Å of the defect, to 0.05 Å. Modes that it makes degenerate are given as one, at their mean, since the cell's shape and its k-points can split them, and can lower the point group too. Wavenumbers are harmonic unless they're called anharmonic, and are for each element's commonest isotope. Whether a mode shows in infrared absorption or Raman scattering isn't calculated. A light atom's force constants and own wavenumbers are with every other atom held, along its three principal axes, and aren't lines of a spectrum. Its quartiles are those of the wavenumbers among which its kinetic energy along that axis is shared once all atoms move. Inside the host's bands these are rough, since they rest mostly on the perfect crystal's force constants, and are no sharp lines. A small v is a vacancy.", "notes": ["In a cell of 64 sites with one k-point the highest compared wavenumber moved by -12%, so the methods aren't compared there, and HSE06 wasn't run.", "Its values may then still depend on the cell's size and the k-points."], "structure_in_r²SCAN": {"shape": "One S lies between the sites, with 2 S at 2.09 to 2.66 Å. A 4-fold site of Zn is empty, 1.06 Å from the S.", "point_group": "C1", "atoms_Å": {"S#1": "0.000 0.000 0.000", "S#2": "1.617 -1.056 -0.789"}, "largest_force_left_eV/Å": 0.008}, "electrons_in_r²SCAN": {"net_spin_μB": 1, "moments_in_the_atoms'_spheres_μB": {"S#1": 0.37}, "least_gap_within_one_spin_at_the_k_point_eV": 0.9, "energies_of_other_net_spins_above_it_unrelaxed_eV": {"3 μB": 2.73}}, "top_of_the_host's_phonon_bands_in_r²SCAN": "352 cm⁻¹, from the force constants of a perfect cell of 216 sites. Those lack the long-range field of the longest longitudinal optical waves, which may lie higher, or in a gap. Without that field a gap among the optical bands can also close, and a mode in it then isn't listed.", "local_modes": [{"r²SCAN_wavenumber_cm⁻¹": 448, "degeneracy": 1, "lies": "27% above the host's phonon bands", "motion": "It mainly stretches S#2–S#1.", "shares_of_its_kinetic_energy": {"S#2": 0.51, "S#1": 0.45}, "moves_for_a_longest_of_1": {"S#1": "-0.68 0.45 0.47", "S#2": "0.80 -0.48 -0.37"}, "changes_of_bonds_with_those_moves": {"S#1–S#2": 1.93}, "direction_of_S#1's_move": "11° from a ⟨111⟩ direction", "isotopes_in_r²SCAN": [{"change": "³⁴S in place of ³²S at S#1", "wavenumber_cm⁻¹": 442, "shift_cm⁻¹": -5.9}, {"change": "³⁴S in place of ³²S at S#2", "wavenumber_cm⁻¹": 441, "shift_cm⁻¹": -6.7}], "by_method_cm⁻¹": {"r²SCAN": 448, "PBEsol": 383, "RPBE": 420}, "methods'_range_as_%_of_their_mean": 15.5}], "light_atoms_in_r²SCAN": [{"atom": "S#1", "neighbours_Å": {"S#2": 2.086}, "principal_axes": [{"axis": "-0.71 0.46 0.52", "force_constant_eV/Å²": 12.4, "own_wavenumber_cm⁻¹": 325, "quartiles_cm⁻¹": [120, 270, 450]}, {"axis": "0.70 0.40 0.60", "force_constant_eV/Å²": 3.66, "own_wavenumber_cm⁻¹": 177, "quartiles_cm⁻¹": [150, 170, 180]}, {"axis": "-0.07 -0.79 0.61", "force_constant_eV/Å²": 1.03, "own_wavenumber_cm⁻¹": 94, "quartiles_cm⁻¹": [50, 50, 100]}]}], "bonds_by_method_Å": {"S#1–S#2": {"r²SCAN": 2.086, "PBEsol": 2.143, "RPBE": 2.119}}, "host_crystal": {"primitive_cell_Å": ["2.6951 -2.6951 0.0000", "-2.6951 0.0000 -2.6951", "2.6951 2.6951 0.0000"], "supercell_matrices": {"64 sites": [[-2, 0, 2], [-2, 0, -2], [-2, -4, -2]]}}, "run_times": ["r²SCAN relaxation, force constants and local modes, in VASP, in the small cell, on a 2×2×2 k-mesh (64 atoms): 5,061 s on 32 vCPUs (AMD EPYC).", "r²SCAN relaxation and displacements, in VASP, in the small cell (64 atoms): 1,305 s on 16 vCPUs (AMD EPYC).", "PBEsol relaxation and displacements, in VASP, in the small cell, on a 2×2×2 k-mesh (64 atoms): 1,678 s on 32 vCPUs (AMD EPYC).", "RPBE relaxation and displacements, in VASP, in the small cell, on a 2×2×2 k-mesh (64 atoms): 1,576 s on 32 vCPUs (Intel Xeon).", "r²SCAN single point at another spin, in VASP, in the small cell, on a 2×2×2 k-mesh (64 atoms): 470 s on 32 vCPUs (AMD EPYC)."]}